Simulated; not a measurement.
{"material": "amorphous Si₄₈Sr₄₇Ti₅ oxynitride with 39% N", "family": "silicate, aluminate and oxynitride glasses", "design": {"Al": 0, "Mg": 0, "Sr": 47, "La": 0, "Y": 0, "Sc": 0, "Ta": 0, "Ti": 5, "nitrogen": 39}, "nominal_atomic_percent": {"Si": 21.05, "Sr": 20.61, "Ti": 2.19, "O": 34.25, "N": 21.9}, "method": "One small cell of this glass, which a learned potential quenched from the melt. r²SCAN in the DFT code relaxed the atoms without spin, in a cell whose volume the potential had set, and HSE06 was run on the result. A gap lies between a cell's highest filled and lowest empty levels at Γ, so tail and defect states count. The formation energy is from the elements' crystals and O₂ and N₂ molecules, with no correction. The quench is many orders of magnitude faster than any real melt's, and the glass has no hydrogen or pores, so a deposited film may be denser or lighter. This composition may crystallise, unmix or lose nitrogen when it is really melted.", "check_against_measurements": "None of these values has been checked against measurements.", "atoms_in_the_cell": {"N": 18, "O": 28, "Si": 17, "Sr": 17, "Ti": 2}, "shows_crystalline_order": false, "formation_energy_ev_per_atom": -2.382, "r2scan_gap_ev": 2.432, "hse06_gap_ev": 3.456, "relaxation": {"converged": true, "steps": 10, "energy_change_ev": -0.159, "largest_force_left_ev_per_angstrom": 0.025}, "structure_from_the_learned_potential": {"cubic_cell_side_angstrom": 10.707, "positions_angstrom": {"N": [[4.938, 8.757, 4.094], [2.529, 7.013, 8.719], [1.817, 2.861, 3.868], [2.674, 10.401, 3.252], [6.551, 5.085, 10.612], [2.734, 5.629, 6.242], [0.853, 9.756, 0.184], [1.207, 4.588, 9.657], [4.822, 7.728, 6.997], [7.457, 2.68, 1.182], [1.371, 1.848, 10.525], [6.55, 6.975, 9.017], [0.566, 5.445, 4.105], [5.206, 0.981, 3.774], [9.102, 7.384, 4.493], [0.437, 3.874, 1.594], [4.548, 5.075, 8.373], [0.496, 9.167, 4.607]], "O": [[4.769, 10.249, 1.627], [7.32, 4.587, 7.937], [9.018, 0.671, 0.633], [1.565, 0.773, 5.648], [8.633, 5.246, 3.001], [0.872, 3.248, 6.414], [7.557, 8.84, 7.388], [5.736, 9.507, 9.188], [5.144, 7.223, 0.85], [8.925, 9.815, 3.26], [7.739, 1.528, 9.26], [2.652, 0.053, 9.012], [10.056, 1.789, 4.672], [0.121, 7.167, 10.14], [0.192, 6.143, 7.595], [2.784, 4.99, 2.677], [2.887, 9.231, 5.725], [9.637, 3.138, 10.17], [2.185, 7.491, 1.083], [5.795, 4.356, 2.532], [5.268, 10.252, 6.418], [0.006, 0.135, 8.568], [4.581, 2.327, 6.536], [10.55, 8.002, 2.088], [4.824, 3.037, 0.316], [7.385, 1.607, 5.821], [7.751, 7.563, 0.773], [9.204, 4.812, 5.555]], "Si": [[4.546, 8.924, 5.748], [0.584, 3.341, 10.691], [4.388, 10.2, 3.237], [6.16, 5.243, 8.852], [6.12, 8.365, 8.088], [6.143, 3.76, 1.02], [6.486, 6.854, 0.03], [1.871, 10.142, 4.691], [3.694, 6.352, 7.589], [1.077, 6.163, 9.051], [1.176, 0.324, 9.766], [8.43, 2.044, 10.659], [9.555, 5.765, 4.231], [9.952, 8.563, 3.597], [1.326, 4.259, 2.978], [0.872, 2.193, 5.086], [0.779, 8.17, 0.688]], "Sr": [[3.713, 8.992, 10.567], [9.256, 5.464, 0.725], [8.876, 10.349, 5.7], [8.953, 2.923, 7.489], [0.142, 0.661, 2.193], [3.474, 5.43, 0.321], [8.479, 6.583, 7.024], [6.679, 7.029, 3.05], [4.091, 3.989, 4.559], [3.302, 1.853, 1.781], [8.815, 9.659, 9.673], [2.375, 7.353, 3.504], [5.398, 1.125, 8.82], [1.426, 9.052, 7.585], [8.009, 3.087, 3.764], [7.072, 0.109, 2.022], [2.718, 3.036, 8.156]], "Ti": [[5.614, 1.169, 5.576], [0.982, 5.161, 6.049]]}}, "structure_relaxed_by_dft": {"cubic_cell_side_angstrom": 10.707, "positions_angstrom": {"N": [[4.921, 8.757, 4.1], [2.548, 7.014, 8.75], [1.81, 2.854, 3.861], [2.654, 10.374, 3.247], [6.483, 5.077, 10.617], [2.733, 5.655, 6.254], [0.931, 9.73, 0.134], [1.23, 4.576, 9.665], [4.821, 7.738, 7.017], [7.477, 2.689, 1.177], [1.361, 1.842, 10.576], [6.569, 6.976, 9.005], [0.547, 5.438, 4.116], [5.166, 0.994, 3.82], [9.089, 7.387, 4.475], [0.436, 3.875, 1.605], [4.551, 5.075, 8.377], [0.437, 9.254, 4.561]], "O": [[4.775, 10.265, 1.649], [7.337, 4.58, 7.957], [9.038, 0.677, 0.632], [1.59, 0.779, 5.651], [8.628, 5.266, 2.968], [0.854, 3.249, 6.415], [7.573, 8.845, 7.378], [5.761, 9.519, 9.197], [5.167, 7.252, 0.844], [8.855, 9.8, 3.252], [7.745, 1.534, 9.262], [2.695, 0.126, 9.017], [10.05, 1.789, 4.71], [0.127, 7.159, 10.122], [0.227, 6.144, 7.586], [2.794, 4.982, 2.691], [2.859, 9.195, 5.714], [9.65, 3.123, 10.158], [2.175, 7.449, 1.086], [5.77, 4.303, 2.533], [5.232, 10.254, 6.436], [0.03, 0.137, 8.583], [4.561, 2.352, 6.529], [10.549, 8.054, 2.069], [4.842, 2.968, 0.305], [7.364, 1.619, 5.813], [7.773, 7.516, 0.764], [9.113, 4.822, 5.516]], "Si": [[4.526, 8.919, 5.756], [0.582, 3.343, 10.706], [4.364, 10.209, 3.251], [6.164, 5.239, 8.85], [6.14, 8.385, 8.093], [6.134, 3.73, 1.019], [6.494, 6.848, 0.021], [1.857, 10.144, 4.698], [3.697, 6.347, 7.615], [1.1, 6.151, 9.066], [1.21, 0.349, 9.762], [8.448, 2.046, 10.656], [9.534, 5.766, 4.219], [9.919, 8.576, 3.58], [1.327, 4.267, 2.982], [0.876, 2.184, 5.09], [0.793, 8.164, 0.673]], "Sr": [[3.713, 8.99, 10.591], [9.23, 5.421, 0.694], [8.863, 10.38, 5.686], [8.924, 2.912, 7.431], [0.183, 0.591, 2.17], [3.517, 5.424, 0.326], [8.477, 6.568, 7.045], [6.718, 7.067, 3.023], [4.091, 3.922, 4.532], [3.307, 1.859, 1.781], [8.828, 9.677, 9.683], [2.375, 7.352, 3.488], [5.396, 1.13, 8.847], [1.485, 9.066, 7.638], [8.047, 3.101, 3.751], [7.045, 0.175, 2.039], [2.698, 3.006, 8.137]], "Ti": [[5.584, 1.174, 5.61], [0.996, 5.165, 6.041]]}}, "run_times": ["a learned potential's quench at 7 K/ps in LAMMPS, 4 melts to a run, 4 runs (401 to 402 atoms): 2,554 to 3,685 s each on 4 vCPUs (AMD EPYC).", "a learned potential's quench of 6 small cells in LAMMPS (82 atoms): 161 s on 4 vCPUs (AMD EPYC).", "r²SCAN relaxation, 6 runs (82 atoms): 32 to 178 s each on 16 vCPUs (Intel Xeon).", "r²SCAN single point, 6 runs (82 atoms): 9 to 24 s each on 16 vCPUs (Intel Xeon).", "HSE06 single point, 6 runs (82 atoms): 24 to 58 s each on 16 vCPUs (Intel Xeon)."]}